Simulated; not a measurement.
{"property": "how strain changes a point defect's energies", "host": "orthorhombic Si2N2O", "formula": "Si2N2O", "defect": "a vacancy of O paired with a vacancy of O", "symbol": "v_O–v_O", "method": "Plane-wave PAW DFT, in a supercell of 160 sites with one k-point away from Γ, Gaussian smearing of 0.01 eV and no symmetry, at 0 K and without vibrations, dispersion or spin–orbit coupling. Each charge starts from its own lowest site, structure and spin, which a search of many sites, rebonded shapes and random moves had found in r²SCAN and HSE06, without strain and with an older build. HSE06 relaxed the atoms to 0.005 eV/Å without strain, and to 0.01 at each strain of the series. DD-r²SCAN and r²SCAN each moved the atoms again, without strain. Each method has its own lattice and elastic constants, and its cutoff's middle is 510 eV in HSE06, 570 eV in DD-r²SCAN and 570 eV in r²SCAN. DD-r²SCAN is a dielectric-dependent global hybrid on r²SCAN, whose 31.1% of exact exchange is the inverse of r²SCAN's optical permittivity. Each relaxed cell was searched for lower electronic states, with an open shell's net spin held. A strained one starts from the unstrained structure and magnetic order, so another form may come lower under strain. Dipoles come from the stress less the perfect supercell's, averaged over the defect's own symmetry. Charged formation energies have Kumagai and Oba's correction, with r²SCAN's static permittivity and its slope in the strain. Their dipoles take the band edge's own slope, in place of the program's estimated offset.", "known_error": "Against measurements, and as a share of their mean size, HSE06 missed the volumes of 12 dopants in Si, Ge, GaAs and diamond by 20% on average, the pressure shifts of 16 levels in Si, Ge, GaAs and InP by 19%, and the traceless dipoles of 6 defects in Si and diamond by 26%, with every clear sign right. Most of those levels' shifts are largely the band's own. No other host was checked, and so no oxide or nitride.", "definitions": "Strain and stress are positive in tension. The conventional cell's a lies along x and its b in the plane of x and y, and tensors are listed as xx, yy, zz, yz, xz and xy. The elastic dipole is minus the formation energy's slope in the strain, with the atoms' chemical potentials fixed. The relaxation volume is that energy's slope in the pressure, where 1 Å³ is 6.24 meV/GPa. It's the crystal's change of volume at a fixed number of sites. An atom's listed neighbours are only its nearest, and may leave out bonds that are over about a tenth longer. So these volumes and the series leave out the new site that a vacancy's atom may take elsewhere, which its formation volume and enthalpy would include. A charged defect's values depend on where its electrons go, and have the Fermi level tied to the valence band's top unless they name the conduction band. Where a strain splits either edge, dipoles and slopes take its mean, while the series takes the highest valence state and the lowest conduction one. Under biaxial strain the crystal is a film on the named plane with a free face, and under uniaxial stress a bar along the named direction with free sides, both by linear elasticity. The values hold only for the printed form and its copies under the host's symmetry. Any form on an unlike site or along an unlike bond wasn't strained, though it can lie close in energy and have slopes of the other sign.", "notes": ["By the search it can also take the charge -2 and +4, at which it wasn't strained.", "All the methods share a supercell and k-point that needn't have the host's symmetry. Where an unpaired electron has nearly equal orbitals to choose from, that can pick one or turn the dipole."], "host_crystal": {"space_group": "Cmc2_1", "a_b_c_Å": {"HSE06": [8.887, 5.506, 4.857], "DD-r²SCAN": [8.832, 5.474, 4.829], "r²SCAN": [8.885, 5.501, 4.856]}, "volume_per_atom_Å3": {"HSE06": 11.88, "DD-r²SCAN": 11.67, "r²SCAN": 11.87}, "bulk_modulus_GPa": {"HSE06": 143, "DD-r²SCAN": 147, "r²SCAN": 134}, "elastic_constants_in_HSE06_GPa": {"C11": 337, "C12": 91, "C13": 59, "C22": 260, "C23": 39, "C33": 337, "C44": 143, "C55": 64, "C66": 80}, "band_gap_eV": {"HSE06": 6.59, "DD-r²SCAN": 8.2, "r²SCAN": 5.63}, "gap_under_pressure_meV_per_GPa": {"HSE06": 57.8, "DD-r²SCAN": 63.2, "r²SCAN": 66.4}, "dipole_to_add_per_unit_charge_for_the_conduction_band_in_HSE06_eV": [11.1, 5.8, 9.1, 0.0, 0.0, 0.0]}, "states": [{"charge": 2, "net_spin_μB": 0, "structure_in_HSE06": {"point_group_within_0.1_Å": "m", "in_words": "A site of O, which in the perfect crystal has 2 neighbours at a mean 1.62 Å, is empty, with 2 Si at 2.19 to 2.21 Å from its middle. A site of O, which in the perfect crystal has 2 neighbours at a mean 1.62 Å, is empty, with 2 Si at 1.37 Å from its middle. The host's other largest moves are Si by 0.59 Å and Si by 0.57 Å.", "nearest_atoms_Å": ["Si 1.31 1.96 -0.96", "Si -1.31 1.96 -0.97", "Si -2.14 -2.02 1.50", "Si 2.15 -2.03 1.50"]}, "elastic_dipole_eV": {"HSE06": [-22.5, 2.1, -1.6, -0.9, 0.0, 0.0], "DD-r²SCAN": [-24.7, 1.8, -1.5, -0.9, 0.0, 0.0], "r²SCAN": [-23.2, 1.4, -1.4, -0.8, 0.0, 0.0]}, "relaxation_volume_Å3": {"HSE06": -6.1, "DD-r²SCAN": -6.6, "r²SCAN": -7.1}, "relaxation_volume_with_the_Fermi_level_at_the_conduction_band_Å3": {"HSE06": 12.4, "DD-r²SCAN": 13.7, "r²SCAN": 14.2}, "slopes_of_the_formation_energy": {"meV_per_%_of_biaxial_strain": {"(0 0 1)": {"HSE06": 200, "DD-r²SCAN": 225, "r²SCAN": 215}}, "meV_per_%_of_strain_under_uniaxial_stress": {"[1 0 0]": {"HSE06": 230, "DD-r²SCAN": 251, "r²SCAN": 235}}}}, {"charge": 0, "net_spin_μB": 0, "structure_in_HSE06": {"point_group_within_0.1_Å": "m", "in_words": "A site of O, which in the perfect crystal has 2 neighbours at a mean 1.62 Å, is empty, with 2 Si at 1.35 Å from its middle. A site of O, which in the perfect crystal has 2 neighbours at a mean 1.62 Å, is empty, with 2 Si at 1.36 Å from its middle.", "nearest_atoms_Å": ["Si -1.30 0.83 -0.97", "Si 1.30 0.83 -0.97", "Si 1.30 -0.82 1.48", "Si -1.29 -0.81 1.48"]}, "elastic_dipole_eV": {"HSE06": [-36.8, -10.4, -7.3, -0.2, 0.0, 0.0], "DD-r²SCAN": [-38.0, -10.5, -7.1, -0.2, 0.0, 0.0], "r²SCAN": [-35.2, -9.1, -6.1, -0.2, 0.0, 0.0]}, "relaxation_volume_Å3": {"HSE06": -18.1, "DD-r²SCAN": -17.9, "r²SCAN": -18.0}, "slopes_of_the_formation_energy": {"meV_per_%_of_biaxial_strain": {"(0 0 1)": {"HSE06": 451, "DD-r²SCAN": 466, "r²SCAN": 427}}, "meV_per_%_of_strain_under_uniaxial_stress": {"[1 0 0]": {"HSE06": 323, "DD-r²SCAN": 337, "r²SCAN": 317}}}}, {"charge": -1, "net_spin_μB": 1, "structure_in_HSE06": {"point_group_within_0.04_Å": "m", "in_words": "A site of O, which in the perfect crystal has 2 neighbours at a mean 1.62 Å, is empty, with 2 Si at 1.29 Å from its middle. A site of O, which in the perfect crystal has 2 neighbours at a mean 1.62 Å, is empty, with 2 Si at 1.30 Å from its middle. The host's other largest moves are Si by 0.36 Å, Si by 0.36 Å, Si by 0.35 Å and Si by 0.35 Å. The largest moments, in μB, are 0.16 on Si, 0.16 on Si, 0.15 on Si and 0.15 on Si.", "nearest_atoms_Å": ["Si 1.22 0.81 1.45", "Si -1.23 0.81 1.45", "Si -1.22 -0.77 -0.93", "Si 1.22 -0.77 -0.93"]}, "elastic_dipole_eV": {"HSE06": [-33.2, -8.7, -2.9, -2.4, 0.0, 0.0], "DD-r²SCAN": [-33.7, -8.6, -2.6, -2.6, 0.0, 0.0], "r²SCAN": [-31.1, -6.7, -1.4, -2.5, 0.0, 0.0]}, "relaxation_volume_Å3": {"HSE06": -14.6, "DD-r²SCAN": -14.2, "r²SCAN": -13.7}, "relaxation_volume_with_the_Fermi_level_at_the_conduction_band_Å3": {"HSE06": -23.8, "DD-r²SCAN": -24.3, "r²SCAN": -24.3}, "slopes_of_the_formation_energy": {"meV_per_%_of_biaxial_strain": {"(0 0 1)": {"HSE06": 410, "DD-r²SCAN": 415, "r²SCAN": 375}}, "meV_per_%_of_strain_under_uniaxial_stress": {"[1 0 0]": {"HSE06": 299, "DD-r²SCAN": 305, "r²SCAN": 289}}}}], "levels": [{"transition": "(+2/0)", "notes": ["These charges' lowest forms are different centres, on unlike sites, along unlike axes or with their parts exchanged. So this level and its shifts hold only if the defect can move from one to the other."], "above_the_valence_band_eV": {"HSE06": 1.3, "DD-r²SCAN": 2.14, "r²SCAN": 0.63}, "growth_of_its_distance_from_the_valence_band_meV_per_GPa": {"HSE06": -37, "DD-r²SCAN": -35, "r²SCAN": -34}, "growth_of_its_distance_from_the_conduction_band_meV_per_GPa": {"HSE06": 95, "DD-r²SCAN": 99, "r²SCAN": 100}}, {"transition": "(0/-1)", "above_the_valence_band_eV": {"HSE06": 5.19, "DD-r²SCAN": 6.2, "r²SCAN": 4.48}, "growth_of_its_distance_from_the_valence_band_meV_per_GPa": {"HSE06": 22, "DD-r²SCAN": 23, "r²SCAN": 27}, "growth_of_its_distance_from_the_conduction_band_meV_per_GPa": {"HSE06": 36, "DD-r²SCAN": 40, "r²SCAN": 40}}], "agreement_of_the_methods": "Each of the defect's volumes and slopes has 3 methods. Of the 15 that aren't close to zero, they agree on every sign, and their range is a median 8% of the largest size. They agree on the order of the charges' volumes.", "series_in_HSE06": {"hydrostatic_pressure": {"volume_change_%": [-1.5, 0.0, 1.5], "pressure_GPa": [2.08, 0.0, -2.21], "band_gap_eV": [6.716, 6.587, 6.467], "charge_+2": {"change_in_formation_energy_meV": [-93, 0, 65], "the_same_at_the_conduction_band_meV": [164, 0, -176], "mean_distance_from_an_empty_site_of_O_to_its_neighbours_Å": [1.772, 1.786, 1.804]}, "charge_0": {"change_in_formation_energy_meV": [-238, 0, 242], "mean_distance_from_an_empty_site_of_O_to_its_neighbours_Å": [1.352, 1.357, 1.366]}, "charge_-1": {"change_in_formation_energy_meV": [-185, 0, 206], "mean_distance_from_an_empty_site_of_O_to_its_neighbours_Å": [1.298, 1.296, 1.297]}, "(+2/0)_between_different_centres_above_the_valence_band_eV": [1.226, 1.298, 1.387], "(0/-1)_above_the_valence_band_eV": [5.246, 5.193, 5.157]}, "biaxial_strain_on_(0 0 1)": {"strain_%": [-2.0, -1.0, 0.0, 1.0, 2.0], "stress_GPa": [-6.86, -3.59, 0.0, 3.87, 7.85], "volume_change_per_unit_strain": 1.71, "band_gap_eV": [6.892, 6.735, 6.587, 6.447, 6.306], "rise_of_the_valence_top_beyond_its_mean_slope_meV": [-27, -7, 0, -6, -22], "charge_+2": {"change_in_formation_energy_meV": [-564, -246, 0, 148, 196], "the_same_at_the_conduction_band_meV": [45, 50, 0, -132, -367], "mean_distance_from_an_empty_site_of_O_to_its_neighbours_Å": [1.731, 1.755, 1.786, 1.824, 1.865]}, "charge_0": {"change_in_formation_energy_meV": [-884, -451, 0, 436, 826], "mean_distance_from_an_empty_site_of_O_to_its_neighbours_Å": [1.342, 1.345, 1.357, 1.379, 1.412]}, "charge_-1": {"change_in_formation_energy_meV": [-733, -394, 0, 418, 824], "mean_distance_from_an_empty_site_of_O_to_its_neighbours_Å": [1.3, 1.293, 1.296, 1.305, 1.323]}, "(+2/0)_between_different_centres_above_the_valence_band_eV": [1.139, 1.196, 1.298, 1.442, 1.614], "(0/-1)_above_the_valence_band_eV": [5.344, 5.251, 5.193, 5.175, 5.191]}, "uniaxial_stress_along_[1 0 0]": {"strain_%": [-1.0, 0.0, 1.0], "stress_GPa": [-2.97, 0.0, 3.0], "volume_change_per_unit_strain": 0.53, "band_gap_eV": [6.659, 6.587, 6.501], "charge_+2": {"change_in_formation_energy_meV": [-246, 0, 212], "the_same_at_the_conduction_band_meV": [-103, 0, 40], "mean_distance_from_an_empty_site_of_O_to_its_neighbours_Å": [1.76, 1.786, 1.813]}, "charge_0": {"change_in_formation_energy_meV": [-333, 0, 312], "mean_distance_from_an_empty_site_of_O_to_its_neighbours_Å": [1.343, 1.357, 1.375]}, "charge_-1": {"change_in_formation_energy_meV": [-306, 0, 292], "mean_distance_from_an_empty_site_of_O_to_its_neighbours_Å": [1.287, 1.296, 1.306]}, "(+2/0)_between_different_centres_above_the_valence_band_eV": [1.255, 1.298, 1.348], "(0/-1)_above_the_valence_band_eV": [5.221, 5.193, 5.173]}}, "run_times": ["HSE06 relaxation and search for lower states of the perfect supercell, in the DFT code (160 atoms): 24 s on one H200.", "HSE06 relaxation and search for lower states, in the DFT code, 3 runs (158 atoms): 25 to 34 s each on one H200.", "HSE06 relaxations and searches for lower states under strain of the perfect supercell, in the DFT code, 3 runs (160 atoms): 44 to 80 s each on one H200.", "HSE06 relaxations and searches for lower states under strain, in the DFT code, 3 runs (158 atoms): 130 to 151 s each on one H200.", "DD-r²SCAN relaxation and search for lower states of the perfect supercell, in the DFT code (160 atoms): 47 s on one H200.", "DD-r²SCAN relaxation and search for lower states, in the DFT code, 3 runs (158 atoms): 31 to 47 s each on one H200.", "r²SCAN relaxation and search for lower states of the perfect supercell, in the DFT code (160 atoms): 101 s on 8 vCPUs (AMD EPYC).", "r²SCAN relaxation and search for lower states, in the DFT code, 3 runs (158 atoms): 126 to 370 s each on 8 vCPUs (AMD EPYC, Intel Xeon)."]}